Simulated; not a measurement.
{"subject": "Segregation of Ge to the (10-13)[1-210] symmetric tilt boundary of Ru (hcp)", "series": ["Guests at the (10-13)[1-210] symmetric tilt boundary of Ru (hcp), in which the guest changes", "Ge at the grain boundaries of Ru (hcp), in which the boundary changes", "Ge at the (10-13)[1-210] symmetric tilt boundary of hcp metals, in which the host changes"], "method": "Plane-wave PAW r²SCAN, at a cutoff of 450 eV, with no spin–orbit coupling, zero-point energy or entropy. The periodic cell has 132 sites and one guest for every 0.67 nm² of the boundary, 8.1 Å from its images. Its size is fixed, and its second boundary, whose atoms are held, is 13.5 Å away. The learned potential PET-MAD proposed forms at the boundary from 22 starts. r²SCAN relaxed 6 of those forms, mostly the likeliest to be lowest. The perfect crystal, in a cell of 96 sites, was searched likewise. The starts had the guest both on sites and in holes, and an atom that it replaces goes to the perfect crystal. A guest beside a vacancy wasn't tried, and a large one may lie lower there. Relaxations ran to 0.015 eV/Å, looser than the program's default, on 6 k-points with a Gaussian smearing of 0.25 eV. Each energy is a single point on 30 k-points, at a smearing of 0.15 eV, with a search for lower electronic states, extrapolated to no smearing. In those the program solves a few k-points and interpolates to the rest, which isn't its default, and the search's trials take a coarser mesh. The other cells' meshes are about as dense. The other methods are such single points on r²SCAN's lowest structures, scaled to their own volume of Ru: PBEsol (360 eV, lengths × 0.9954) and RPBE (360 eV, lengths × 1.0116). Neighbours are an element's atoms up to 1.25 times as far as its nearest. A segregation energy is a form's energy less that of the guest's lowest form in the perfect crystal, so a negative one means that the boundary binds it. Whether the guest would dissolve or precipitate isn't tested.", "known_errors": "In our tests on 14 cases in metals, twice the area moved the lowest segregation energy by 0.04 eV on average (6% of the mean size, and at most 0.20 eV), and the change in the work of separation by 0.05 eV on average (5% of the mean size, and at most 0.39 eV). Harder searches on other potentials found a form over 0.05 eV lower, in the bulk or at the boundary, in none of 40 random cases, and on the faces in 1 of 40.", "lab_check": "This sort missed its lab check, of segregation energies in metals. Differences between guests' enthalpies in one metal were off by 0.43 eV, or 139% of their measured size. The median of three of our higher-energy boundaries stood for a polycrystal. Ours is the lowest site's energy at 0 K, while a measurement is made hot, and averages over many sites.", "clean_boundary": {"method": "r²SCAN", "crystal": "hcp", "disorientation_deg": 62.47, "energy_J_m2": 0.772, "excess_volume_A": 0.11, "work_of_separation_J_m2": 5.85, "roomiest_hole_radius_A": 2.06, "roomiest_hole_radius_in_the_bulk_A": 1.89, "repeat_in_coincidence_cells": 1, "found_by": "A search of 1,768 trials on interatomic potentials, ranked by the learned PET-MAD, varied the grains' slide, the boundary's number of atoms and its repeat, at the crystal's composition. r²SCAN relaxed the lowest candidates, and this is the lowest of those that ended soundly, or the simplest that ties with it."}, "in_the_perfect_crystal": [{"form": "in place of Ru", "r²SCAN": {"site_without_the_guest": {"neighbours": "12 Ru at a mean 2.67 Å", "Voronoi_volume_A3": 13.5}, "guest_to_neighbours_A": {"Ru": [2.66, 2.66, 2.66, 2.66, 2.66, 2.66, 2.73, 2.73, 2.73, 2.73, 2.73, 2.73]}, "guest_Voronoi_volume_A3": 13.9, "largest_move_of_the_host_A": 0.03, "guest_Bader_charge_e": 0.19}}], "at_the_boundary": [{"form": "in place of Ru, 1.3 Å from the plane", "such_places_per_nm2": 9.0, "r²SCAN": {"site_without_the_guest": {"neighbours": "11 Ru at a mean 2.65 Å", "Voronoi_volume_A3": 13.8}, "guest_to_neighbours_A": {"Ru": [2.49, 2.6, 2.62, 2.62, 2.68, 2.68, 2.73, 2.76, 2.77, 2.78, 2.78]}, "guest_Voronoi_volume_A3": 14.3, "largest_move_of_the_host_A": 0.06, "guest_Bader_charge_e": 0.16, "segregation_energy_eV": -0.77}}, {"form": "in place of Ru, on the plane (the tightest site)", "such_places_per_nm2": 4.5, "r²SCAN": {"site_without_the_guest": {"neighbours": "12 Ru at a mean 2.67 Å", "Voronoi_volume_A3": 13.4}, "guest_to_neighbours_A": {"Ru": [2.61, 2.61, 2.65, 2.65, 2.65, 2.65, 2.73, 2.73, 2.73, 2.73, 2.79, 2.79]}, "guest_Voronoi_volume_A3": 13.8, "largest_move_of_the_host_A": 0.09, "guest_Bader_charge_e": 0.15, "segregation_energy_eV": -0.34}}, {"form": "in place of Ru, on the plane (the roomiest site)", "such_places_per_nm2": 4.5, "r²SCAN": {"site_without_the_guest": {"neighbours": "12 Ru at a mean 2.73 Å", "Voronoi_volume_A3": 14.6}, "guest_to_neighbours_A": {"Ru": [2.75, 2.75, 2.75, 2.75, 2.76, 2.76, 2.76, 2.76, 2.76, 2.76, 2.77, 2.77]}, "guest_Voronoi_volume_A3": 15.1, "largest_move_of_the_host_A": 0.06, "guest_Bader_charge_e": 0.14, "segregation_energy_eV": -0.34}}, {"form": "in place of Ru, 2.3 Å from the plane", "such_places_per_nm2": 9.0, "r²SCAN": {"site_without_the_guest": {"neighbours": "12 Ru at a mean 2.69 Å", "Voronoi_volume_A3": 13.7}, "guest_to_neighbours_A": {"Ru": [2.59, 2.67, 2.67, 2.73, 2.73, 2.73, 2.73, 2.74, 2.74, 2.75, 2.77, 2.77]}, "guest_Voronoi_volume_A3": 14.2, "largest_move_of_the_host_A": 0.07, "guest_Bader_charge_e": 0.14, "segregation_energy_eV": -0.2}}, {"form": "in place of Ru, 1.3 Å from the plane", "such_places_per_nm2": 9.0, "r²SCAN": {"site_without_the_guest": {"neighbours": "12 Ru at a mean 2.69 Å", "Voronoi_volume_A3": 13.7}, "guest_to_neighbours_A": {"Ru": [2.64, 2.67, 2.68, 2.68, 2.68, 2.68, 2.74, 2.74, 2.74, 2.75, 2.8, 2.8]}, "guest_Voronoi_volume_A3": 14.2, "largest_move_of_the_host_A": 0.06, "guest_Bader_charge_e": 0.16, "segregation_energy_eV": -0.11}}, {"form": "in place of Ru, 3.6 Å from the plane", "such_places_per_nm2": 9.0, "r²SCAN": {"site_without_the_guest": {"neighbours": "12 Ru at a mean 2.68 Å", "Voronoi_volume_A3": 13.6}, "guest_to_neighbours_A": {"Ru": [2.64, 2.65, 2.65, 2.68, 2.68, 2.69, 2.74, 2.74, 2.74, 2.75, 2.76, 2.76]}, "guest_Voronoi_volume_A3": 14.0, "largest_move_of_the_host_A": 0.04, "guest_Bader_charge_e": 0.16, "segregation_energy_eV": -0.01}}], "lowest_form": {"segregation_energy_eV": {"r²SCAN": -0.77, "PBEsol": -0.79, "RPBE": -0.71}, "agreement": "The methods agree on the sign. In r²SCAN, PBEsol and RPBE the boundary binds the guest. They span 0.08 eV, or 10% of the largest."}, "cohesion": {"method": "The cell is parted at the weakest cut that was found for the clean boundary (others may be as weak) by 13 Å of vacuum, with a dipole correction, and relaxed. The change in the work of separation is the guest's energy on the faces less that in its lowest form at the boundary (Rice and Wang's measure), so a positive one strengthens it and a negative one embrittles it. This is ideal brittle parting, with no plasticity, and it matters only as far as the guest gathers there. r²SCAN relaxed 3 of the potential's forms on the faces.", "lab_check": "This sort passed its lab check, of the sign of a guest's effect on cohesion in metals. Most of those measurements are loose, and the size of the change is unchecked.", "doubts": ["Some of these results are doubtful; see the notes after them."], "with_the_guest_in_its_lowest_form_on_or_just_under_either_face": {"form": "added, 0.9 Å beyond the outermost plane of a face", "r²SCAN": {"guest_to_neighbours_A": {"Ru": [2.54, 2.54, 2.59, 2.59, 2.64]}, "largest_move_of_the_host_A": 0.08, "guest_Bader_charge_e": 0.04, "change_in_work_function_eV": 0.16, "segregation_energy_eV": -2.26}, "change_in_work_of_separation_eV_per_guest": {"r²SCAN": -1.49, "PBEsol": -1.48, "RPBE": -1.39}, "at_this_coverage": {"r²SCAN": {"J_m2": -0.36, "percent_of_the_clean_work": -6.1}}, "agreement": "The methods agree on the sign. In r²SCAN, PBEsol and RPBE it lowers the work of separation of the boundary. They span 0.10 eV, or 7% of the largest."}, "with_the_guest_left_where_that_cut_finds_it": {"form": "in place of Ru, in the outermost plane of a face", "r²SCAN": {"site_without_the_guest": {"neighbours": "7 Ru at a mean 2.60 Å"}, "guest_to_neighbours_A": {"Ru": [2.61, 2.64, 2.64, 2.66, 2.67, 2.74, 2.74]}, "largest_move_of_the_host_A": 0.09, "guest_Bader_charge_e": 0.0, "change_in_work_function_eV": -0.02, "segregation_energy_eV": -2.19}, "change_in_work_of_separation_eV_per_guest": {"r²SCAN": -1.42, "PBEsol": -1.44, "RPBE": -1.31}, "at_this_coverage": {"r²SCAN": {"J_m2": -0.34, "percent_of_the_clean_work": -5.8}}, "agreement": "The methods agree on the sign. In r²SCAN, PBEsol and RPBE it lowers the work of this parting, which isn't the easiest. They span 0.13 eV, or 9% of the largest."}, "notes_on_the_results": {"doubts": ["In r²SCAN, on the faces, the cell without the guest is magnetic, which may be an artefact."]}}, "structure": {"about": "The lowest form at the boundary, relaxed in r²SCAN, in Å, from the guest outwards. The boundary is normal to z.", "cell": [[8.112, 0.0, 0.0], [4.056, 8.217, 0.0], [0.0, 0.0, 26.949]], "atoms": "Ge 0.00 0.00 0.00; Ru 0.00 0.07 2.49; Ru 0.00 -0.16 -2.59; Ru -1.38 -1.95 -1.09; Ru 1.38 -1.95 -1.09; Ru 1.36 1.85 -1.39; Ru -1.36 1.85 -1.39; Ru 0.00 -2.42 1.27; Ru -2.76 0.08 -0.02; Ru 2.77 0.07 -0.02; Ru -1.37 2.06 1.26; Ru 1.37 2.06 1.26; Ru -2.71 0.07 2.50; Ru 2.71 0.07 2.50; Ru 2.70 -0.18 -2.60; Ru -2.70 -0.18 -2.60; Ru 2.71 -2.40 1.25; Ru -2.71 -2.40 1.25; Ru 0.00 3.87 -0.09; Ru 0.00 2.27 -3.56; Ru -1.35 -1.94 3.56; Ru 1.35 -1.94 3.56; Ru -1.35 1.82 3.86; Ru 1.35 1.82 3.86; Ru 1.35 -2.18 -3.76; Ru -1.35 -2.18 -3.76; Ru 0.00 -3.93 -2.33; Ru -4.05 -1.94 -1.07; Ru 0.00 3.87 2.57; Ru 4.06 1.85 -1.39; Ru 4.06 2.04 1.23; Ru 2.71 3.88 -0.09; Ru 1.36 0.26 -4.80; Ru -1.35 0.26 -4.80; Ru -2.70 2.27 -3.58; Ru 2.70 2.27 -3.58; Ru 0.00 -0.19 5.06; Ru -2.69 -3.93 -2.34; Ru 2.70 3.87 2.56; Ru -4.05 -1.94 3.57; Ru -2.70 -0.19 5.08; Ru 2.70 -0.19 5.08; Ru 4.06 1.82 3.86; Ru -4.06 -2.18 -3.76; Ru 0.00 -3.96 4.81; Ru 0.00 -1.73 -6.00; Ru 4.06 0.26 -4.78; Ru 0.00 2.26 6.06; Ru 0.00 2.04 -6.19; Ru -1.35 4.05 -4.99; Ru 1.35 4.05 -4.99; Ru 5.41 3.88 -0.09; Ru 1.35 -2.20 6.24; Ru -1.35 -2.20 6.24; Ru -2.70 -3.96 4.82; Ru -2.70 -1.73 -6.01; Ru 2.70 -1.73 -6.01; Ru 2.70 2.26 6.06; Ru -2.70 2.26 6.06; Ru 2.70 2.04 -6.19; Ru -2.71 2.04 -6.19; Ru -5.42 -3.93 -2.34; Ru 5.41 3.87 2.56; Ru -1.35 0.25 7.27; Ru 1.35 0.25 7.27; Ru 1.35 0.04 -7.42; Ru -1.35 0.04 -7.42; Ru 4.06 4.05 -4.99; Ru -4.06 -2.19 6.25; Ru -1.35 -3.73 -7.24; Ru 1.35 -3.73 -7.24; Ru -5.41 -3.96 4.82; Ru 4.06 0.25 7.27; Ru 4.05 0.04 -7.41; Ru -1.35 4.03 7.47; Ru 1.35 4.03 7.47; Ru 0.00 -1.74 8.48; Ru -1.35 2.50 -8.39; Ru 1.35 2.50 -8.39; Ru 0.00 -1.97 -8.66; Ru 0.00 2.04 8.68; Ru 2.70 -1.74 8.49; Ru -2.70 -1.74 8.49; Ru -4.06 -3.74 -7.22; Ru 2.71 -1.97 -8.66; Ru -2.71 -1.97 -8.66; Ru 2.70 2.04 8.68; Ru -2.71 2.04 8.68; Ru 4.06 4.04 7.47; Ru 0.00 0.47 -9.62; Ru 4.06 2.49 -8.39; Ru 1.35 0.03 9.89; Ru -1.35 0.03 9.89; Ru 2.70 0.47 -9.62; Ru -2.70 0.47 -9.62; Ru 1.35 -3.73 9.71; Ru -1.35 -3.73 9.71; Ru 4.06 0.03 9.90; Ru 1.35 -3.99 -9.91; Ru -1.35 -3.99 -9.91; Ru -1.35 -1.59 -10.90; Ru 1.35 -1.59 -10.90; Ru -4.06 -3.73 9.72; Ru -1.35 2.49 10.87; Ru 1.35 2.49 10.87; Ru -1.35 2.22 -10.98; Ru 1.35 2.22 -10.98; Ru 0.00 -1.97 11.14; Ru -4.06 -3.98 -9.91; Ru 2.70 -1.97 11.14; Ru -2.70 -1.97 11.14; Ru -4.06 -1.59 -10.90; Ru 4.06 2.49 10.88; Ru 4.06 2.22 -10.98; Ru 0.00 0.47 12.10; Ru 0.00 0.25 -12.23; Ru -2.70 0.47 12.10; Ru 2.70 0.47 12.10; Ru -2.70 0.25 -12.23; Ru 2.70 0.25 -12.23; Ru 0.00 -3.52 -12.23; Ru -2.70 -3.52 -12.23; Ru 1.35 -3.99 12.39; Ru -1.35 -3.99 12.39; Ru -1.35 -1.59 13.38; Ru 1.35 -1.59 13.38; Ru -4.06 -3.99 12.39; Ru -1.35 2.22 13.46; Ru 1.35 2.22 13.46; Ru -5.41 -3.52 -12.23; Ru -4.06 -1.59 13.38; Ru 4.06 2.22 13.46"}, "run_times": ["relaxations with the learned potential PET-MAD, which propose the guest's sites, 3 runs (96 to 132 atoms): 120 to 141 s each on 16 vCPUs (AMD EPYC, Intel Xeon).", "r²SCAN relaxation, 12 runs (96 to 132 atoms): 79 to 1,086 s each on 8 vCPUs (AMD EPYC, Intel Xeon).", "r²SCAN single point, with a search for lower electronic states, in the DFT code, 2 runs (96 atoms): 659 to 893 s each on 8 vCPUs (AMD EPYC).", "PBEsol stresses of the perfect crystal, for its lattice, in the DFT code (2 atoms): 13 s on 16 vCPUs (AMD EPYC).", "PBEsol single point, with a search for lower electronic states, in the DFT code, 2 runs (96 atoms): 295 to 774 s each on 8 vCPUs (AMD EPYC, Intel Xeon).", "RPBE stresses of the perfect crystal, for its lattice, in the DFT code (2 atoms): 13 s on 16 vCPUs (AMD EPYC).", "RPBE single point, with a search for lower electronic states, in the DFT code, 2 runs (96 atoms): 255 to 1,174 s each on 8 vCPUs (AMD EPYC, Intel Xeon).", "r²SCAN single point, with a search for lower electronic states, in the DFT code, 7 runs (132 atoms): 786 to 1,282 s each on 16 vCPUs (AMD EPYC, Intel Xeon, Intel Xeon 6975P-C).", "PBEsol single point, with a search for lower electronic states, in the DFT code, 3 runs (132 to 133 atoms): 22 to 39 s each on one H100.", "PBEsol single point, with a search for lower electronic states, in the DFT code, 2 runs (132 atoms): 26 to 39 s each on one H200.", "RPBE single point, with a search for lower electronic states, in the DFT code, 3 runs (132 to 133 atoms): 23 to 49 s each on one H100.", "RPBE single point, with a search for lower electronic states, in the DFT code, 2 runs (132 atoms): 26 to 37 s each on one H200.", "r²SCAN relaxation, 3 runs (132 to 133 atoms): 240 to 535 s each on 16 vCPUs (AMD EPYC).", "r²SCAN relaxation (132 atoms): 17 s on one H100.", "r²SCAN single point, with a search for lower electronic states, in the DFT code (132 atoms): 282 s on one H200.", "r²SCAN single point, with a search for lower electronic states, in the DFT code, 2 runs (132 to 133 atoms): 176 to 209 s each on one H100."]}